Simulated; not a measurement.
{"formula": "KAs4O6At", "space_group": "P6/mmm", "property": "band gap", "method": {"name": "HSE06, without phonons or spin–orbit coupling, but for the values that name the coupling", "program": "dft", "known_error": "We have no test against measurement on compounds of Po or At, and in our tests on 56 of Tl, Pb or Bi, HSE06 without spin–orbit coupling missed the measured gap by 0.5 eV on average, and was usually too wide."}, "notes": ["The change that spin–orbit coupling makes to the gap is from HSE06 made self-consistent with it.", "In our tests on 16 gaps under 4 eV, HSE06 with the coupling was 0.2 eV narrower than measured on average, and it can be 1 eV narrower in an ionic crystal.", "The remaining notes are on the crystal's structure and ground state.", "Nearly all the compounds of At from which the hull is built are copies of like elements' compounds, so a missing competing phase is likelier than usual.", "Spin–orbit coupling, left out unless a result names it, is strong in At. In our r²SCAN tests it raised four astatides' formation energies by 0.2 eV per At atom, lowered KAtF₄'s by as much, and narrowed the astatides' gaps by up to 0.9 eV."], "structure": {"cell": {"a": 5.281, "c": 9.143}, "sites": [["K", "1a", 0, 0, 0], ["As", "4h", "1/3", "2/3", 0.2797], ["O", "6i", 0.5, 0, 0.173], ["At", "1b", 0, 0, 0.5]], "relaxed_in": "r²SCAN+rVV10", "starting_structure": "a guess, made by putting other elements into another crystal's structure, with its cell estimated from like compounds, by learned potentials and a fit to DFT's volumes"}, "values": {"band_gap_eV": 3.3, "gap_type": "indirect", "valence_top_at": "L", "conduction_bottom_at": "Γ", "least_direct_gap_eV": 3.75, "least_direct_gap_at": "M", "band_gap_with_spin_orbit_eV": 3.04, "least_direct_gap_with_spin_orbit_eV": 3.47}, "ground_state": {"method": "r²SCAN+rVV10", "program": "dft", "energy_above_hull_meV_per_atom": 0, "band_gap_eV": 2.72, "band_gap_with_spin_orbit_eV": 2.49, "magnetic_order": "none"}, "run_times": {"this_property": ["HSE06 single point with band energies (12 atoms, 75 k-points, bands at 6 k-points): 49 s on 16 vCPUs (Intel Xeon).", "HSE06 single point (12 atoms, 32 k-points): 10 s on 16 vCPUs (Intel Xeon).", "HSE06+SOC single point (12 atoms, 32 k-points): 2.6 min on 16 vCPUs (Intel Xeon).", "Together these used 57 vCPU-minutes."]}}